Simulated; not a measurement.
{"material": "Pnnm InS(010) on P-3m1 La₂O₃(0001)", "family": "junctions of semiconductors and insulators", "design": {"substrate": "La2O3", "film": "InS", "fit": 1}, "method": "One abrupt interface between two stoichiometric slabs in vacuum, at 0 K, with the film strained to the substrate. Indices are on the axes of each space group's standard setting. Each crystal was relaxed beforehand in r²SCAN+rVV10 in VASP. The learned potential PET-MAD ranked its faces and endings, and with D3 chose the arrangement, and but for magnetic metals and some other magnets set the film's thinning and inner displacements and each slab's far face, which DFT holds as they are. r²SCAN+rVV10 in our DFT code (PAW, 480 eV, dipole correction) relaxed up to 6 Å on each side of the interface, and the same atoms of each slab alone, for up to three pairs of endings. The values are those of the pair with the highest work of separation less the cost of its two cuts, which is the potential's less what the bare slabs gain in DFT. Band edges are those of the unstrained bulk crystals in HSE06, plus any spin–orbit shift from r²SCAN in VASP, lined up by the atoms' potentials in each slab's middle, and followed to the interface along any field there.", "check_against_measurements": {"summary": "The valence offsets were compared with published measurements on 103 pairs, whatever face was measured, and the conduction offsets on 40, many of them derived from measured gaps. They were 0.91 and 0.93 eV off (root mean square). Half of the valence offsets were within 0.38 eV, but 19 missed by over 1 eV, and the worst by 3.9 eV. Sorted afterwards, those with a face that is said to be made neutral by a partly filled plane, or with a warning of a field, did no better than predicting no change, and those with a gap of over 6 eV were about 1.2 eV off. The work and the dipole are unchecked. About a fifth of the library was added after this comparison: most of its magnets, ordered alloys and semimetals, every crystal of over 24 atoms, and those with Pr, Nd or a noble gas.", "properties": {"valence offset": {"bar": "missed, with a mean error in a change of 0.92 eV, against a bar of 0.35 and 1.76 for predicting no change", "least_change_taken_as_resolved": "0.95 eV"}, "conduction offset": {"bar": "missed, with a mean error in a change of 0.70 eV, against a bar of 0.35 and 1.42 for predicting no change", "least_change_taken_as_resolved": "0.95 eV"}}}, "warnings": ["Nothing tests how far the two crystals would react in time, or whether this interface could be grown. Other faces, endings or oxygen contents can give very different values."], "caution": "Some of these results are doubtful; see the notes after them.", "substrate": {"formula": "La2O3", "space_group": "P-3m1", "lattice_lengths_A": [3.924, 3.924, 6.077], "face": "(0001)", "cells_in_the_ending": 1, "outer_planes_before_relaxing": "O, La at 0.7 Å, O at 2.1 Å", "on_the_relaxed_bare_face": "each element's outermost atom lies at a depth of 0.0 Å for O and 0.6 Å for La", "hse06_gap_eV": 5.27, "r2scan_rvv10_gap_without_spin_orbit_coupling_eV": 4.18, "spin_orbit_coupling_included": true, "bare_ionisation_energy_eV": 6.37, "bare_electron_affinity_eV": 1.09}, "film": {"formula": "InS", "space_group": "Pnnm", "lattice_lengths_A": [4.488, 10.7, 3.954], "face": "(010)", "cells_in_the_ending": 1, "outer_planes_before_relaxing": "S, In at 0.4 Å, In at 2.9 Å", "on_the_relaxed_bare_face": "each element's outermost atom lies at a depth of 0.0 Å for S and 1.0 Å for In", "note": "The lattice lengths are the unstrained crystal's, and the bare levels the strained film's.", "hse06_gap_eV": 1.89, "r2scan_rvv10_gap_without_spin_orbit_coupling_eV": 1.48, "spin_orbit_coupling_included": true, "bare_ionisation_energy_eV": 6.91, "bare_electron_affinity_eV": 5.02}, "fit": "3 cells of InS(010) on 4 of La₂O₃(0001), with [001] along [11-20], in 53.3 Å² and 120 atoms; the film is strained by +1.0% and −0.8% in the plane and +0.4% along its normal", "values": {"valence_offset_eV": 0.92, "conduction_offset_eV": -2.46, "work_of_separation_J_per_m2": 0.94, "shortest_distance_across_A": 2.04, "interface_dipole_eV": 1.46, "alignment": "straddling (type I), with the lower conduction edge in InS and the higher valence edge in InS"}, "standard_errors": {}, "definitions": {"valence_offset_eV": "The film's valence edge less the substrate's.", "conduction_offset_eV": "The film's conduction edge less the substrate's.", "work_of_separation_J_per_m2": "The energy to part the interface into two relaxed slabs, with the film still strained.", "shortest_distance_across_A": "The shortest distance between an atom of the substrate and one of the film.", "interface_dipole_eV": "How far joining raises the film's levels against the substrate's, from where a common vacuum level puts them."}, "search": ["the learned potential PET-MAD, with D3's dispersion, relaxed 32 placings, and has a work of separation of 1.05 J/m² for this one", "La₂O₃ ends, before relaxing and in one cell of its face, in O, La at 0.7 Å, O at 2.1 Å", "InS ends, before relaxing and in one cell of its face, in S, In at 0.4 Å, In at 2.9 Å"], "other_endings": [], "bonding": "shortest distance across 2.04 Å (In–O, the film's atom first); contacts within 1.17 times their covalent radii and 0.7 Å of both atoms' shortest: In–O 3.7 per nm² at 2.04–2.11 Å, S–La 11.2 per nm² at 3.05–3.53 Å", "structure": {"cell_A": [[3.924, 0.0, 0.0], [0.0, 13.593, 0.0], [0.0, 0.0, 57.6]], "symbols": "O La O La O O La O La O O La O La O O La O La O O La O La O O La O La O O La O La O O La O La O O La O La O O La O La O O La O La O O La O La O S In In S S In In S S In In S S In In S S In In S S In In S S In In S S In In S S In In S S In In S S In In S S In In S S In In S S In In S S In In S", "substrate_atoms": 60, "positions_from_the_learned_potential_A": [[3.92, 2.26, 6.84], [1.96, 1.13, 7.47], [0.0, 0.01, 9.0], [3.92, 2.26, 10.5], [1.96, 1.13, 11.17], [-0.0, 2.27, 12.94], [1.96, 1.13, 13.59], [0.0, 0.0, 15.08], [-0.0, 2.27, 16.57], [1.96, 1.13, 17.23], [3.91, 2.26, 19.12], [1.94, 1.08, 19.69], [0.23, 13.25, 21.07], [0.25, 2.38, 22.9], [2.22, 1.47, 22.12], [1.96, 5.66, 6.84], [3.92, 4.53, 7.47], [1.96, 3.4, 9.0], [1.96, 5.66, 10.5], [0.0, 4.53, 11.17], [1.96, 5.66, 12.94], [3.92, 4.53, 13.59], [1.96, 3.4, 15.08], [1.96, 5.66, 16.57], [3.92, 4.53, 17.23], [1.88, 5.7, 18.95], [3.84, 4.58, 19.74], [1.67, 4.01, 21.39], [1.93, 5.77, 22.8], [0.02, 4.64, 23.86], [3.92, 9.06, 6.84], [1.96, 7.92, 7.47], [0.0, 6.8, 9.0], [3.92, 9.06, 10.5], [1.96, 7.93, 11.17], [-0.0, 9.06, 12.94], [1.96, 7.93, 13.59], [-0.0, 6.8, 15.08], [-0.0, 9.06, 16.57], [1.96, 7.93, 17.23], [3.92, 9.0, 19.19], [1.96, 7.82, 19.76], [3.68, 6.53, 21.22], [3.59, 9.24, 22.73], [1.67, 8.17, 22.46], [1.96, 12.46, 6.84], [3.92, 11.32, 7.47], [1.96, 10.2, 9.0], [1.96, 12.46, 10.5], [0.0, 11.33, 11.17], [1.96, 12.46, 12.94], [3.92, 11.33, 13.59], [1.96, 10.2, 15.08], [1.96, 12.46, 16.57], [3.92, 11.33, 17.23], [2.06, 12.47, 18.92], [0.09, 11.38, 19.67], [2.32, 10.72, 21.44], [2.16, 12.82, 22.62], [0.2, 13.55, 23.92], [2.41, 6.41, 50.76], [0.44, 5.37, 49.75], [0.45, 8.52, 47.35], [2.42, 6.92, 47.01], [0.45, 4.66, 44.93], [2.41, 6.26, 44.56], [2.42, 7.31, 41.99], [0.45, 8.9, 41.62], [2.41, 6.63, 39.56], [0.45, 5.04, 39.19], [0.45, 8.52, 36.62], [2.41, 6.92, 36.25], [0.45, 4.66, 34.19], [2.41, 6.26, 33.82], [2.42, 7.31, 31.25], [0.45, 8.9, 30.88], [2.37, 6.64, 28.76], [0.39, 5.03, 28.44], [1.47, 8.66, 26.24], [3.4, 7.51, 25.18], [2.41, 10.95, 50.76], [0.44, 9.9, 49.75], [0.45, 13.05, 47.35], [2.42, 11.45, 47.01], [0.45, 9.19, 44.93], [2.41, 10.79, 44.56], [2.42, 11.84, 41.99], [0.45, 13.43, 41.62], [2.41, 11.16, 39.56], [0.45, 9.57, 39.19], [0.45, 13.05, 36.62], [2.41, 11.46, 36.25], [0.45, 9.19, 34.19], [2.41, 10.79, 33.82], [2.42, 11.84, 31.25], [0.45, 13.43, 30.88], [2.5, 11.29, 28.8], [0.52, 9.7, 28.56], [0.28, 12.85, 25.83], [2.13, 11.05, 25.15], [2.41, 1.88, 50.76], [0.44, 0.84, 49.75], [0.45, 3.99, 47.35], [2.42, 2.39, 47.01], [0.45, 0.13, 44.93], [2.41, 1.73, 44.56], [2.42, 2.77, 41.99], [0.45, 4.37, 41.62], [2.41, 2.1, 39.56], [0.45, 0.51, 39.19], [0.45, 3.99, 36.62], [2.41, 2.39, 36.25], [0.45, 0.13, 34.19], [2.41, 1.73, 33.82], [2.42, 2.77, 31.25], [0.45, 4.37, 30.88], [2.37, 2.05, 28.78], [0.4, 0.45, 28.42], [0.12, 4.0, 25.87], [2.09, 2.44, 25.4]], "relaxed_positions_A": [[3.92, 2.26, 6.84], [1.96, 1.13, 7.47], [0.0, 0.01, 9.0], [3.92, 2.26, 10.5], [1.96, 1.13, 11.17], [0.0, 2.27, 12.94], [1.96, 1.13, 13.59], [0.0, 0.0, 15.08], [0.0, 2.27, 16.57], [1.96, 1.13, 17.23], [3.92, 2.26, 19.15], [1.95, 1.08, 19.7], [0.18, 13.24, 21.1], [0.21, 2.35, 22.87], [2.18, 1.44, 22.14], [1.96, 5.66, 6.84], [3.92, 4.53, 7.47], [1.96, 3.4, 9.0], [1.96, 5.66, 10.5], [0.0, 4.53, 11.17], [1.96, 5.66, 12.94], [3.92, 4.53, 13.59], [1.96, 3.4, 15.08], [1.96, 5.66, 16.57], [3.92, 4.53, 17.23], [1.9, 5.69, 18.96], [3.86, 4.58, 19.74], [1.74, 3.99, 21.39], [1.94, 5.74, 22.82], [0.04, 4.6, 23.89], [3.92, 9.06, 6.84], [1.96, 7.92, 7.47], [0.0, 6.8, 9.0], [3.92, 9.06, 10.5], [1.96, 7.93, 11.17], [0.0, 9.06, 12.94], [1.96, 7.93, 13.59], [0.0, 6.8, 15.08], [0.0, 9.06, 16.57], [1.96, 7.93, 17.23], [3.91, 9.01, 19.27], [1.94, 7.81, 19.76], [3.74, 6.55, 21.25], [3.65, 9.17, 22.63], [1.72, 8.11, 22.52], [1.96, 12.46, 6.84], [3.92, 11.32, 7.47], [1.96, 10.2, 9.0], [1.96, 12.46, 10.5], [0.0, 11.33, 11.17], [1.96, 12.46, 12.94], [3.92, 11.33, 13.59], [1.96, 10.2, 15.08], [1.96, 12.46, 16.57], [3.92, 11.33, 17.23], [2.03, 12.47, 18.94], [0.07, 11.38, 19.67], [2.22, 10.68, 21.46], [2.14, 12.79, 22.63], [0.18, 13.55, 23.94], [2.43, 6.46, 50.76], [0.46, 5.41, 49.76], [0.47, 8.57, 47.35], [2.43, 6.97, 47.02], [0.47, 4.71, 44.93], [2.43, 6.3, 44.56], [2.43, 7.35, 41.99], [0.47, 8.95, 41.63], [2.43, 6.68, 39.56], [0.47, 5.08, 39.19], [0.47, 8.57, 36.62], [2.43, 6.97, 36.26], [0.47, 4.71, 34.19], [2.43, 6.3, 33.82], [2.43, 7.35, 31.25], [0.47, 8.95, 30.89], [2.4, 6.67, 28.78], [0.42, 5.06, 28.42], [1.51, 8.7, 26.21], [3.45, 7.52, 25.19], [2.43, 10.99, 50.76], [0.46, 9.94, 49.76], [0.47, 13.1, 47.35], [2.43, 11.5, 47.02], [0.47, 9.24, 44.93], [2.43, 10.83, 44.56], [2.43, 11.88, 41.99], [0.47, 13.48, 41.63], [2.43, 11.21, 39.56], [0.47, 9.61, 39.19], [0.47, 13.1, 36.62], [2.43, 11.5, 36.26], [0.47, 9.24, 34.19], [2.43, 10.83, 33.82], [2.43, 11.88, 31.25], [0.47, 13.48, 30.89], [2.51, 11.31, 28.82], [0.53, 9.7, 28.54], [0.3, 12.85, 25.85], [2.18, 11.09, 25.2], [2.43, 1.93, 50.76], [0.46, 0.88, 49.76], [0.47, 4.03, 47.35], [2.43, 2.43, 47.02], [0.47, 0.17, 44.93], [2.43, 1.77, 44.56], [2.43, 2.82, 41.99], [0.47, 4.42, 41.63], [2.43, 2.15, 39.56], [0.47, 0.55, 39.19], [0.47, 4.04, 36.62], [2.43, 2.44, 36.26], [0.47, 0.17, 34.19], [2.43, 1.77, 33.82], [2.43, 2.82, 31.25], [0.47, 4.42, 30.89], [2.39, 2.09, 28.81], [0.42, 0.48, 28.41], [0.12, 3.92, 25.89], [2.09, 2.36, 25.43]], "largest_force_eV_per_A": 0.058}, "notes_on_the_results": {"warnings": ["The joined cell has rearranged, moving an atom of O in La₂O₃ by 2.3 Å, and another search could end elsewhere.", "Alone, the slab of InS has rearranged, moving an atom of S by 1.9 Å. Its bare levels are that slab's, and the work is measured against it."]}, "run_times": ["structure search with the learned potential PET-MAD and D3 (120 atoms): 310 s on 16 vCPUs (AMD EPYC).", "r²SCAN+rVV10 potentials and edges of a bulk crystal in our DFT code, 2 runs (5 to 8 atoms): 6 to 10 s each on 16 vCPUs (AMD EPYC, Intel Xeon).", "HSE06 band edges of a bulk crystal in our DFT code, 2 runs (5 to 8 atoms): 7 to 8 s each on 16 vCPUs (AMD EPYC).", "r²SCAN+rVV10 relaxation of a slab in our DFT code, 3 runs (60 to 120 atoms): 55 to 532 s each on 16 vCPUs (AMD EPYC, Intel Xeon).", "r²SCAN+rVV10 single point of a slab in our DFT code, 3 runs (60 to 120 atoms): 39 to 194 s each on 16 vCPUs (AMD EPYC, Intel Xeon)."]}